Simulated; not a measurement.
{"property": "cleavage with guests", "host": "CoSi2", "host_structure": "fluorite-type", "plane": "(1 1 1)", "guest": "Al on Si sites", "coverage": "2.05 per nm², which is 1 in 4 of the plane's own cells", "series": ["The cleavage of fluorite-type CoSi2 on (1 1 1), with guests on Si sites, 1 in 4 cells", "The cleavage of fluorite-type CoSi2 on (1 1 1), with Al on Si sites"], "definition": "The guests lie in an ordered sheet at the cut. The work of separation is the energy to part the crystal at a cut, per unit area, and so is the sum of the two new faces' energies. The rigid one moves the two sides apart with no atom relaxed, and the traction is its slope with the opening. The relaxed work's change for each guest is the guest's energy on the new face less that in the crystal, which is the segregation energy in Rice and Wang's theory of embrittlement. A negative one weakens the crystal. The number of guests is fixed, as in a fast fracture, and every cell is neutral. The relaxed work takes them from their lowest form in the crystal to their lowest on a face, and the rigid one parts the crystal as it has relaxed around them. The rigid values are those of one cut. The cut one layer further along, or one that leaves the guests on the other half, can be weaker. Other defects of the same atoms in the crystal, such as an interstitial guest beside a vacancy, weren't searched, and may be lower. The z axis is the plane's normal, so a slab's upper face is (1 1 1).", "method": "r²SCAN in VASP 6.6.1 (a patched build), on 48 sites that are 12.3 Å thick, in a cell of 7.51 × 7.51 Å at 60°, with about 12.5 Å of vacuum once they're apart. The learned potential PET-MAD ranked the plane's cuts, of which r²SCAN's lowest was taken, and searched the clean faces for a reconstruction in this cell. It then relaxed the guest from the faces' outermost Si sites, and from each sort of Si site in the crystal, in 22 relaxations. r²SCAN relaxed the lowest forms, and every value and structure here is DFT's. In the crystal the plane's lattice and the cell's lean were held, and its height relaxed on the coarser mesh, so the traction at no opening isn't quite zero. The guest was given no moment of its own in its relaxations. In the guest's relaxations, the host's own atoms were given moments only on a face whose clean form has some. Proposed forms in which a layer peels off were left out, since in a metastable crystal they begin another phase. So were clean faces on which the search's heat or hard shakes had put an atom on another element's site, or sunk one metal below another, which takes diffusion. The slab's middle, with 16 of its atoms, was held as in the crystal. The rest was relaxed on 12 k-points, and the energy is on 36 k-points, with Methfessel–Paxton smearing of 0.2 eV and, where its faces differ, a dipole correction. A relaxation had that only if the slab has a gap and its two vacuum levels differ by over 1 eV. The closed cell has the same points in the plane, and its cut was opened by lengthening its third vector, with fewer points along that as it opens, which can move the curve's tail by up to 3% of the work. All values are from plane waves to 600 eV and the PAW datasets Co_sv_GW, Si and Al. Stresses were corrected for the basis's Pulay stress. Moments, parallel on each face, were tried on any d elements among the atoms that lose bonds. A magnetic state is given if it's over 4 meV lower, so where moments are just setting in, a traction can be too high by a few per cent of the peak. PBEsol, RPBE and r²SCAN+rVV10 repeated the key energies, and the traction at r²SCAN's peak, as single points on its structures, strained to their own lattices, but for r²SCAN+rVV10, which is on r²SCAN's. The other functionals had the starting moments of r²SCAN's magnetic states, and tried no others. Bader's charges are from critic2. Neighbours are listed out to 2.81 Å, or to 1.22 times the nearest one's distance if that is more, and gaps are those on the k-mesh. There is no spin–orbit coupling, zero-point motion or temperature.", "known_errors": "Values of this sort haven't been checked against measurements. In a few tests, a finer k-mesh, a thicker slab or single points in a second code, our DFT code, moved a guest's change in the relaxed work by about 0.01 eV, or under 1% of its cell's work. A harder search of 9 random cases moved none by over 0.01 eV. Those forms are included, but a face, or a guest on a site, may have a lower one too. The changes in the rigid work and the traction depend far more on the guest's form, and on how it lies to the cut: with N in AlN, two equally low forms give the first as 0.0 and −1.0 eV. ", "change_in_the_relaxed_work_eV_per_guest": {"r2SCAN": 0.13, "PBEsol": 0.09, "RPBE": 0.19, "r2SCAN+rVV10": 0.11}, "agreement_on_that_change": "The methods agree on the sign. They span 0.1 eV, or 77% of their mean size.", "change_in_the_relaxed_work_percent": {"r2SCAN": 1.3, "PBEsol": 0.9, "RPBE": 2.3, "r2SCAN+rVV10": 0.9}, "change_in_the_rigid_work_eV_per_guest": {"r2SCAN": 0.12, "PBEsol": 0.07, "RPBE": 0.17, "r2SCAN+rVV10": 0.09}, "change_in_the_peak_traction_percent": {"r2SCAN": -2.9, "PBEsol": -2.9, "RPBE": -2.3, "r2SCAN+rVV10": -3.3}, "agreement_on_the_traction's_change": "The methods agree on the sign. They span 1 percentage points, or 35% of their mean size.", "relaxed_work_of_separation_J_per_m2": {"with_guests": {"r2SCAN": 3.4, "PBEsol": 3.45, "RPBE": 2.69, "r2SCAN+rVV10": 3.88}, "clean": {"r2SCAN": 3.36, "PBEsol": 3.42, "RPBE": 2.63, "r2SCAN+rVV10": 3.84}}, "peak_traction_GPa": {"with_guests": {"r2SCAN": 29.9, "PBEsol": 28.3, "RPBE": 24.6, "r2SCAN+rVV10": 30.8}, "clean": {"r2SCAN": 30.7, "PBEsol": 29.2, "RPBE": 25.2, "r2SCAN+rVV10": 31.8}}, "cut": {"bonds_broken_in_the_cell": "8 Co–Si of 2.30 Å, 12 Si–Si of 2.66 Å", "outermost_atoms": "4 Si on both faces", "gap_between_its_atomic_planes_ang": 1.53}, "perfect_crystal_r2SCAN": {"space_group": "Fm-3m (225)", "conventional_cell_to_which_the_indices_refer": {"a_ang": 5.313}, "atoms": [{"element": "Si", "neighbours_ang": "4 Co at 2.300, 6 Si at 2.656", "bader_charge_e": 0.61}, {"element": "Co", "neighbours_ang": "8 Si at 2.300", "bader_charge_e": -1.22}]}, "guest_in_the_crystal_r2SCAN": {"distance_from_the_cut's_middle_ang": 0.77, "neighbours_ang": "4 Co at 2.359, 6 Si at 2.659", "bader_charge_e": 2.11, "expansion_along_the_normal_ang": 0.01, "starts_on_the_coarser_mesh": [{"start": "one of the search's", "ended": "as the one given"}], "structure": {"cell_ang": [[7.513, 0.0, 0.0], [3.757, 6.507, 0.0], [-3.757, -2.169, 12.28]], "atoms_ang": ["Si 0.000 0.000 0.775", "Co 1.877 1.084 1.541", "Si -1.875 -1.083 2.304", "Si 1.877 1.084 3.845", "Co 3.757 2.169 4.600", "Si 0.000 0.000 5.362", "Si 3.757 2.169 6.908", "Co 5.637 3.254 7.670", "Si 1.880 1.085 8.427", "Si 5.637 3.254 9.980", "Co 7.513 4.338 10.751", "Si 1.877 3.254 0.774", "Co 3.757 4.340 1.541", "Si 0.000 2.166 2.304", "Si 3.757 4.339 3.845", "Co 5.634 5.423 4.610", "Si 1.880 3.252 5.367", "Si 5.636 5.422 6.912", "Co 7.513 6.505 7.670", "Si 3.757 4.336 8.427", "Si 7.513 6.505 9.980", "Co 9.435 7.566 10.723", "Si 5.640 5.419 11.514", "Si 3.757 -0.001 0.774", "Co 5.637 1.084 1.541", "Si 1.875 -1.083 2.304", "Si 5.636 1.084 3.845", "Co 7.513 2.167 4.610", "Si 3.757 0.002 5.367", "Si 7.513 2.170 6.912", "Co 9.390 3.254 7.670", "Si 5.633 1.085 8.427", "Si 9.390 3.254 9.980", "Co 11.270 4.388 10.723", "Si 7.513 2.175 11.514", "Si 5.636 3.254 0.774", "Co 7.513 4.338 1.600", "Si 3.757 2.169 2.294", "Si 7.513 4.338 3.872", "Co 9.393 5.423 4.610", "Si 5.633 3.252 5.367", "Si 9.391 5.422 6.912", "Co 11.270 6.507 7.658", "Si 7.513 4.338 8.444", "Si 11.270 6.507 9.946", "Co 13.105 7.566 10.723", "Si 9.387 5.419 11.514", "Al 3.757 2.169 11.515"]}}, "guest_on_a_face_r2SCAN": {"face": "upper", "height_over_the_host's_outermost_atom_ang": 0.15, "neighbours_ang": "3 Co at 2.351, 3 Si at 2.638", "bader_charge_e": 1.59, "work_function_eV": {"upper_face": 4.88, "lower_face": 5.19}, "starts_on_the_coarser_mesh": [{"start": "one of the search's", "ended": "as the one given"}], "structure": {"cell_ang": [[7.513, 0.0, 0.0], [3.757, 6.507, 0.0], [0.0, 0.0, 23.2]], "atoms_ang": ["Si 0.000 -0.001 6.383", "Co 1.878 1.084 7.031", "Si -1.877 -1.084 7.783", "Si 1.878 1.083 9.322", "Co 3.757 2.168 10.084", "Si 0.000 -0.001 10.851", "Si 3.757 2.168 12.385", "Co 5.635 3.253 13.151", "Si 1.885 1.087 13.897", "Si 5.629 3.249 15.470", "Co 7.513 4.337 16.157", "Si 1.878 3.253 6.384", "Co 3.757 4.337 7.031", "Si 0.000 2.166 7.783", "Si 3.757 4.338 9.322", "Co 5.635 5.422 10.084", "Si 1.878 3.253 10.851", "Si 5.635 5.422 12.385", "Co 7.513 6.506 13.151", "Si 3.757 4.330 13.897", "Si 7.513 6.513 15.470", "Co 9.429 7.569 16.185", "Si 5.652 5.412 16.831", "Si 3.757 -0.001 6.384", "Co 5.635 1.084 7.031", "Si 1.877 -1.084 7.783", "Si 5.636 1.083 9.322", "Co 7.513 2.168 10.084", "Si 3.757 -0.001 10.851", "Si 7.513 2.168 12.385", "Co 9.392 3.253 13.151", "Si 5.629 1.087 13.897", "Si 9.398 3.249 15.470", "Co 11.270 4.380 16.185", "Si 7.513 2.188 16.831", "Si 5.635 3.253 6.384", "Co 7.513 4.337 7.039", "Si 3.757 2.168 7.784", "Si 7.513 4.337 9.329", "Co 9.392 5.422 10.084", "Si 5.635 3.253 10.851", "Si 9.392 5.422 12.385", "Co 11.270 6.506 13.151", "Si 7.513 4.337 13.883", "Si 11.270 6.506 15.429", "Co 13.111 7.569 16.185", "Si 9.375 5.412 16.831", "Al 3.757 2.168 16.982"]}}, "clean_slab_r2SCAN": {"work_function_eV": 5.18, "largest_move_from_the_crystal's_sites_ang": 0.13}, "rigid_opening_with_guests_r2SCAN": {"columns": ["opening_ang", "energy_J_per_m2", "traction_GPa"], "rows": ["0 | 0.0 | 0.28", "0.25 | 0.39 | 26.0", "0.45 | 0.963 | 29.9", "0.65 | 1.534 | 27.2", "0.9 | 2.141 | 21.7", "1.4 | 2.92 | 9.82", "2.2 | 3.316 | 2.78", "apart | 3.522 | –"]}, "rigid_opening_clean_r2SCAN": {"columns": ["opening_ang", "energy_J_per_m2", "traction_GPa"], "rows": ["0 | 0.0 | 0.26", "0.25 | 0.413 | 27.4", "0.45 | 1.008 | 30.7", "0.65 | 1.592 | 27.8", "0.9 | 2.206 | 21.7", "1.4 | 2.965 | 8.74", "2.2 | 3.303 | 2.13", "apart | 3.483 | –"]}, "run_times": ["r²SCAN relaxation of the crystal, in VASP (3 atoms): 308 s on 16 vCPUs (AMD EPYC).", "a search of cuts and their faces on the learned potential PET-MAD (12 atoms): 137 s on 16 vCPUs (AMD EPYC).", "r²SCAN relaxation of a slab, in VASP (12 atoms): 351 s on 16 vCPUs (AMD EPYC).", "r²SCAN trial of moments, in VASP (12 atoms): 298 s on 16 vCPUs (AMD EPYC).", "r²SCAN relaxation of a slab, from a shake, in VASP (12 atoms): 1,042 s on 16 vCPUs (AMD EPYC).", "a search of faces in a wider cell on the learned potential PET-MAD (48 atoms): 254 s on 16 vCPUs (Intel Xeon).", "r²SCAN relaxation of a slab, in VASP, 2 runs (48 atoms): 538 to 2,901 s each on 32 vCPUs (Intel Xeon).", "r²SCAN trial of moments, in VASP (48 atoms): 1,519 s on 32 vCPUs (AMD EPYC).", "r²SCAN relaxation of a slab, from a shake, in VASP (48 atoms): 2,928 s on 32 vCPUs (AMD EPYC).", "a search of a guest's sites on the learned potential PET-MAD (48 atoms): 151 s on 16 vCPUs (AMD EPYC).", "r²SCAN single point of the closed cell, in VASP, 3 runs (48 atoms): 535 to 877 s each on 32 vCPUs (AMD EPYC, Intel Xeon).", "r²SCAN single point of a slab, in VASP, 4 runs (48 atoms): 1,134 to 4,312 s each on 32 vCPUs (AMD EPYC, Intel Xeon).", "r²SCAN single point of a partly opened cut, in VASP, 12 runs (48 atoms): 600 to 1,387 s each on 32 vCPUs (AMD EPYC, Intel Xeon).", "PBEsol relaxation of the crystal, in VASP (3 atoms): 21 s on 16 vCPUs (AMD EPYC).", "PBEsol single point of the closed cell, in VASP, 2 runs (48 atoms): 426 to 681 s each on 32 vCPUs (AMD EPYC).", "PBEsol single point of a slab, in VASP, 4 runs (48 atoms): 687 to 840 s each on 32 vCPUs (AMD EPYC, Intel Xeon).", "PBEsol single point of a partly opened cut, in VASP, 2 runs (48 atoms): 433 to 643 s each on 32 vCPUs (AMD EPYC).", "RPBE relaxation of the crystal, in VASP (3 atoms): 29 s on 16 vCPUs (AMD EPYC).", "RPBE single point of the closed cell, in VASP, 2 runs (48 atoms): 679 to 681 s each on 32 vCPUs (AMD EPYC).", "RPBE single point of a slab, in VASP, 4 runs (48 atoms): 578 to 880 s each on 32 vCPUs (AMD EPYC).", "RPBE single point of a partly opened cut, in VASP, 2 runs (48 atoms): 501 to 962 s each on 32 vCPUs (AMD EPYC, Intel Xeon).", "r²SCAN+rVV10 single point of the closed cell, in VASP, 2 runs (48 atoms): 819 to 1,139 s each on 32 vCPUs (AMD EPYC).", "r²SCAN+rVV10 single point of a slab, in VASP, 4 runs (48 atoms): 1,374 to 1,916 s each on 32 vCPUs (AMD EPYC, Intel Xeon).", "r²SCAN+rVV10 single point of a partly opened cut, in VASP, 2 runs (48 atoms): 1,111 to 1,866 s each on 32 vCPUs (AMD EPYC, Intel Xeon).", "r²SCAN relaxation of the crystal with its guest, in VASP (48 atoms): 1,953 s on 32 vCPUs (AMD EPYC)."]}